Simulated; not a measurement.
{"property": "structure and energy of a dislocation's core", "host": "C", "host_structure": "diamond-cubic", "dislocation": "Lomer edge dislocation", "burgers_vector": "1/2⟨110⟩, 2.52 Å long", "line": "⟨110⟩", "glide_plane": "{001}", "form": "another bonding, which relaxed from the start '6/8 ring', split or spread over 5 Å (rings as seen along the line)", "series": "The Lomer edge dislocation by host and by form, and the dislocations of diamond.", "cell": "A periodic cell of 280 atoms, 5.0 Å long along the line, has two straight dislocations of opposite sign. Each lies 10 Å from the nearest other, and the cell was strained to cancel its mean stress, except along the line.", "method": "Plane-wave PAW DFT, at 0 K, with no vibrations or spin–orbit coupling. Every run has a cutoff of 330 eV (the middle of its fade, and below the program's default for many elements) and Gaussian smearing of 0.01 eV. r²SCAN relaxed the structures, at its own lattice. The values in HSE06 and a dielectric-dependent r²SCAN hybrid (17.3% exact exchange, which is 1/ε∞ in r²SCAN) are single points on those. Each supercell's energy follows the DFT code's search for lower electronic states, magnetic ones included. Forces are under 0.005 eV/Å on a 1×1×2 k-mesh that is shifted by a quarter step. The final energies and bands are on Γ-centred meshes, of 1×1×6 in r²SCAN, and 1×1×4 in HSE06 and the dielectric-dependent r²SCAN hybrid.", "search": "Classical potentials, fitted to other crystals of this sort or to this one, relaxed 2848 starts from elasticity, some after heating. DFT relaxed 3 of their low or well-known forms. The learned potential PET-MAD then relaxed 320 random leaps from the lowest, and DFT relaxed none of its other forms. Only neutral cells of this period were tried.", "definition": "Energies are for each Å of one dislocation, as the mean of the two. The excess is over the same atoms in the perfect crystal, and depends on this cell. The core's energy is that less the array's anisotropic elastic energy, such that a lone dipole of width d along x has 2 E_core + 2 K ln(d/b). So it depends on the choice of b as the core's radius. The excess volume is the cell's over the crystal's for the same atoms, at the crystal's length along the line. It includes the change that would cancel the relaxation's leftover stress, by linear elasticity. Forms are compared by the core's energy, with r²SCAN's elastic energies in every method.", "known_errors": "This kind of calculation missed its check against measurements. Only 4 of 11 HSE06 level depths were within a factor of 1.5 (median error 61%), and those of partials in CdTe, ZnSe and GaN, which charge each other in these cells, were 680–850% too deep. r²SCAN matched 9 of 11 imaged forms, no better than guessing, missing AlN's edge and GaN's mixed core. Two spacings in CdTe were 1% and 11% too wide. Energies and bond lengths are unchecked. For the lowest forms of 12 partials and Lomer dislocations, a cell with 1.8 times the atoms changed the core's energy by 0.005 eV/Å (2%) on average, and the array's HSE06 gap by 0.05 eV (5%). Split and metallic cores can change several times as much. In 19 random cases, twice as many leaps from another seed found a lower form twice, by up to 0.015 eV/Å (4%), and once missed the first search's, by 0.07 eV/Å (12%). In 58 tests of r²SCAN, PBEsol and RPBE on small cells, these settings gave forces within 0.5% of those at 600 eV with the default cores.", "doubts": ["Some of these results are doubtful; see the notes after them."], "excess_energy_eV_per_ang": {"r²SCAN": 5.132, "HSE06": 5.343, "dielectric-dependent r²SCAN hybrid": 5.328}, "agreement": "They span 0.211 eV/Å, or 4% of their mean size.", "in_r²SCAN": {"core_energy_eV_per_ang": 2.212, "elastic_energy_eV_per_ang": 2.919, "prefactor_K_eV_per_ang": 1.904, "excess_volume_ang3_per_ang": 4.3, "crystal": {"lattice_ang": {"a": 3.56}, "stiffness_GPa": {"C11": 1115, "C12": 120, "C44": 589}}}, "forms": {"energy_over_r²SCAN's_lowest_form_eV_per_ang": {"5/7 ring (rings as seen along the line)": {"r²SCAN": 0.0, "HSE06": 0.0, "dielectric-dependent r²SCAN hybrid": 0.0}, "a bonding that a classical potential proposed, split or spread over 6 Å": {"r²SCAN": 0.456, "HSE06": 0.463, "dielectric-dependent r²SCAN hybrid": 0.474}, "another bonding, which relaxed from the start '6/8 ring', split or spread over 5 Å (rings as seen along the line)": {"r²SCAN": 1.729, "HSE06": 1.846, "dielectric-dependent r²SCAN hybrid": 1.798}}, "agreement": "No method puts another form more than 0.005 eV/Å below r²SCAN's lowest.", "caution": "Some of these results are doubtful; see the notes after them.", "notes_on_the_results": {"caution": ["The forms' two cores ended from 13 to 15 Å apart along x. The elastic term makes up for that only roughly: one 60° core of Si differed by 0.06 eV/Å (18%) between 17 and 21 Å."]}}, "Kohn_Sham_levels": {"about": "In eV above the perfect crystal's valence edge, as the potential at the atoms farthest from the cores places it, and at the mesh's k-points. Each lowest_empty_level includes any fall that r²SCAN finds on a mesh with 3×3 points across the line, which catches valleys away from Γ. They include the shifts from the array's strain. Where has_gap is false, bands overlap or are partly filled. bands has up to four filled and four empty ones that reach into the gap (in a magnetic cell each is one spin's), each as its lowest and highest level, its filling, and at its end nearest mid-gap its shares within 2.3 bonds of the first core and the second core (where an even spread gives 0.11).", "r²SCAN": {"crystal's_gap": 4.38, "highest_filled_level": 0.45, "lowest_empty_level": 2.01, "has_gap": true, "sum_of_the_moments'_sizes_muB": 4.71}, "HSE06": {"crystal's_gap": 5.29, "highest_filled_level": 0.54, "lowest_empty_level": 2.81, "has_gap": true, "sum_of_the_moments'_sizes_muB": 4.72, "bands": [[0.01, 0.07, 1.0, 0.03, 0.64], [0.22, 0.4, 1.0, 0.08, 0.49], [0.32, 0.54, 1.0, 0.5, 0.08], [2.81, 2.93, 0.0, 0.89, 0.0], [2.9, 2.95, 0.0, 0.01, 0.81], [3.0, 3.08, 0.0, 0.63, 0.18], [3.04, 3.19, 0.0, 0.21, 0.54]]}, "dielectric-dependent r²SCAN hybrid": {"crystal's_gap": 5.59, "highest_filled_level": 0.4, "lowest_empty_level": 3.34, "has_gap": true, "sum_of_the_moments'_sizes_muB": 4.95}}, "structure_in_r²SCAN": {"about": "z is along the line, and y normal to {001}. The atoms nearest to a core are given as element, x, y and z in Å from its middle, and Löwdin charge in e (less the cell's mean). Atoms count as bonded within 1.2 times the crystal's bond.", "cell_ang": [[12.99, -12.54, -1.2], [12.67, 12.54, 1.33], [0.0, 0.0, 5.03]], "first core": {"period_ang": 5.03, "in_5.03_ang_of_line": {"rings_of_3_4_5_or_7_atoms": {"5": 3, "7": 2}, "atoms_without_their_four_usual_neighbours": {"C bonded to 3 C": 6}}, "shortest_and_longest_bonds_ang": {"C–C": [1.41, 1.85]}, "least_and_greatest_bond_angle_deg": [87, 148], "least_and_greatest_Voronoi_volume_percent_over_the_crystal's": [-11.2, 41.8], "electron's_potential_energy_around_it_over_the_far_atoms'_eV": -0.05, "atoms": ["C 1.10 0.09 0.14 -0.06", "C 1.09 0.19 2.72 0.02", "C 0.86 -0.73 1.37 0.01", "C 0.89 -0.76 3.89 0.01", "C 0.52 1.78 2.99 -0.04", "C -0.69 -1.74 1.28 -0.01", "C -0.68 -1.75 3.79 -0.01", "C -1.64 1.10 4.95 -0.01", "C -1.69 1.10 2.43 -0.01", "C 0.50 2.06 1.49 0.02", "C -2.26 -0.93 3.73 0.01", "C -2.27 -0.93 1.22 0.01", "C -2.45 -0.07 4.98 0.01", "C -2.47 -0.08 2.46 0.01", "C -1.76 1.89 1.17 0.01", "C -1.77 1.88 3.69 0.00", "C 2.53 0.87 0.02 0.01", "C 2.59 0.85 2.55 0.01", "C -0.66 -2.67 0.01 0.00", "C -0.66 -2.68 2.52 0.00", "C -0.63 2.72 3.59 0.02", "C 2.10 -1.85 1.33 0.00", "C 2.11 -1.85 3.83 0.00", "C -0.66 2.82 1.16 0.01"]}, "second core": {"period_ang": 5.03, "in_5.03_ang_of_line": {"rings_of_3_4_5_or_7_atoms": {"5": 3, "7": 2}, "atoms_without_their_four_usual_neighbours": {"C bonded to 3 C": 8}}, "shortest_and_longest_bonds_ang": {"C–C": [1.42, 1.7]}, "least_and_greatest_bond_angle_deg": [87, 144], "least_and_greatest_Voronoi_volume_percent_over_the_crystal's": [-11.3, 38.7], "electron's_potential_energy_around_it_over_the_far_atoms'_eV": -0.08, "atoms": ["C 1.03 0.23 2.77 0.00", "C 1.05 0.23 0.25 0.00", "C 1.26 -0.66 1.59 0.02", "C 1.26 -0.68 4.10 -0.06", "C -0.72 1.36 2.61 -0.02", "C -0.72 1.36 0.09 -0.02", "C -1.49 -1.44 3.75 -0.01", "C -1.53 -1.44 1.23 -0.01", "C -2.21 0.56 2.55 0.01", "C -2.21 0.56 0.03 0.01", "C 0.75 -2.17 1.77 -0.03", "C -0.64 2.27 1.35 0.01", "C -0.64 2.27 3.86 0.01", "C -2.38 -0.32 3.79 0.01", "C -2.40 -0.31 1.26 0.01", "C 0.74 -2.40 0.20 0.02", "C 2.17 1.37 2.69 0.00", "C 2.18 1.37 0.17 0.00", "C -1.56 -2.22 2.48 0.00", "C -1.56 -2.24 5.00 0.00"]}}, "notes_on_the_results": {"doubts": ["A core is split or spread over 5 Å, so its parts lie nearer to the other dislocation than its middle does, and its energy depends on this cell more than a compact one's.", "So whatever happens over about 5 Å from a core may owe more to the cell than to a lone dislocation."]}, "run_times": ["r²SCAN relaxations of a clean dipole's atoms and cell, in the DFT code (280 atoms): 1,144 s on 8 vCPUs (AMD EPYC).", "r²SCAN band edges of a clean dipole, in the DFT code, 2 runs (280 atoms): 35 to 40 s each on 16 vCPUs (AMD EPYC).", "r²SCAN band edges of a clean dipole, in the DFT code (280 atoms): 20 s on one H200.", "r²SCAN single point of a clean dipole, with a search for lower electronic states, in the DFT code (280 atoms): 617 s on 8 vCPUs (AMD EPYC).", "HSE06 single point of a clean dipole, with a search for lower electronic states, in the DFT code (280 atoms): 21 s on one H200.", "dielectric-dependent r²SCAN hybrid single point of a clean dipole, with a search for lower electronic states, in the DFT code (280 atoms): 35 s on one H200.", "a search for other forms of the cores, with the learned potential PET-MAD, 2 runs (280 atoms): 685 to 1,148 s each on 16 vCPUs (AMD EPYC).", "r²SCAN single point of the perfect supercell, with a search for lower electronic states, in the DFT code (280 atoms): 123 s on 8 vCPUs (AMD EPYC).", "HSE06 single point of the perfect supercell, with a search for lower electronic states, in the DFT code (280 atoms): 16 s on one H200.", "dielectric-dependent r²SCAN hybrid single point of the perfect supercell, with a search for lower electronic states, in the DFT code (280 atoms): 19 s on one H200."]}